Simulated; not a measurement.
{"material": "amorphous As₃₄Si₁₁Se₃₅.₂Te₁₉.₈", "family": "chalcogenide glasses", "design": {"Ge": 0, "As": 34, "Sb": 0, "Si": 11, "Ga": 0, "chalcogens": {"Se": 64, "Te": 36}}, "nominal_atomic_percent": {"As": 34, "Si": 11, "Se": 35.2, "Te": 19.8}, "method": "One small cell of this glass, which a learned potential quenched from the melt. r²SCAN-D3 in the DFT code relaxed the atoms without spin, in a cell whose volume the potential had set, and HSE06 was run on the result. A gap lies between a cell's highest filled and lowest empty levels at Γ. The gap without tail states leaves about four orbitals per hundred atoms out of each band. The formation energy is from the elements' crystals, with no correction. The quench is many orders of magnitude faster than any real melt's, and the glass has no hydrogen or pores, so a deposited film may be denser or lighter. This composition may crystallise or unmix when it is really melted. In tests r²SCAN-D3 lowered the potential's resting cells by 20 to 75 meV/atom, so the potential's structures are approximate.", "check_against_measurements": "None of these values has been checked against measurements.", "atoms_in_the_cell": {"As": 28, "Se": 29, "Si": 9, "Te": 16}, "shows_crystalline_order": false, "formation_energy_ev_per_atom": -0.088, "r2scan_gap_ev": 1.185, "r2scan_gap_without_tail_states_ev": 1.624, "hse06_gap_ev": 1.622, "hse06_gap_without_tail_states_ev": 2.079, "relaxation": {"converged": true, "steps": 11, "energy_change_ev": -1.401, "largest_force_left_ev_per_angstrom": 0.039}, "structure_from_the_learned_potential": {"cubic_cell_side_angstrom": 13.802, "positions_angstrom": {"As": [[13.013, 7.958, 10.857], [1.816, 1.434, 2.443], [6.6, 5.575, 1.914], [9.329, 6.769, 5.138], [10.632, 13.197, 2.0], [5.927, 9.366, 1.198], [0.335, 2.407, 0.676], [2.982, 5.106, 2.204], [2.124, 11.119, 3.16], [3.669, 8.757, 8.582], [10.718, 8.227, 11.857], [11.604, 7.961, 0.366], [11.98, 2.606, 1.904], [8.412, 12.329, 9.373], [12.373, 11.632, 1.103], [2.631, 10.286, 5.447], [7.291, 6.946, 12.142], [4.711, 2.061, 5.068], [9.289, 13.521, 7.336], [4.552, 8.289, 3.052], [1.318, 5.339, 12.401], [11.044, 8.421, 4.286], [6.506, 6.465, 9.788], [7.058, 1.335, 5.367], [5.522, 13.411, 1.375], [6.083, 5.1, 13.289], [4.092, 6.894, 10.184], [3.119, 5.528, 8.338]], "Se": [[10.863, 1.126, 0.344], [10.585, 2.944, 9.46], [8.382, 8.018, 6.966], [6.381, 4.044, 9.87], [6.623, 0.027, 13.028], [12.777, 6.714, 4.379], [0.724, 4.82, 1.075], [2.399, 3.356, 11.514], [13.456, 0.86, 11.03], [1.701, 13.228, 7.657], [4.909, 9.733, 4.943], [12.913, 4.607, 11.595], [11.895, 6.148, 8.132], [11.42, 3.507, 5.807], [4.028, 13.59, 4.447], [3.726, 0.256, 10.718], [1.852, 7.48, 7.683], [0.417, 3.153, 8.266], [9.841, 10.394, 9.296], [4.335, 2.136, 7.45], [5.027, 12.029, 7.785], [8.789, 11.656, 5.841], [3.603, 12.333, 0.287], [7.775, 3.383, 6.428], [11.753, 9.472, 6.348], [10.561, 10.048, 0.951], [0.972, 2.562, 4.412], [2.452, 8.984, 2.095], [4.997, 5.784, 6.822]], "Si": [[3.255, 12.459, 9.164], [0.348, 2.998, 10.564], [3.343, 12.406, 6.28], [11.527, 0.881, 9.792], [5.873, 3.832, 7.631], [12.059, 3.867, 7.967], [9.654, 9.923, 7.073], [4.843, 12.674, 12.2], [11.381, 5.786, 5.933]], "Te": [[4.055, 6.724, 13.443], [8.002, 7.794, 1.682], [12.212, 0.671, 3.647], [11.896, 13.411, 7.652], [3.971, 2.765, 1.661], [13.323, 10.844, 3.42], [2.453, 10.352, 10.463], [13.404, 10.286, 9.761], [7.064, 11.458, 2.291], [2.195, 4.745, 4.729], [8.783, 4.176, 2.409], [9.825, 13.514, 11.243], [5.454, 10.46, 11.275], [0.198, 8.548, 13.244], [9.641, 5.855, 11.772], [7.815, 1.622, 2.828]]}}, "structure_relaxed_by_dft": {"cubic_cell_side_angstrom": 13.802, "positions_angstrom": {"As": [[13.058, 8.006, 10.771], [1.941, 1.436, 2.363], [6.654, 5.563, 1.751], [9.123, 6.846, 5.073], [10.837, 13.093, 2.018], [5.734, 9.395, 1.22], [0.429, 2.546, 0.758], [2.915, 5.249, 2.347], [2.046, 10.919, 3.176], [3.501, 8.669, 8.531], [10.754, 8.32, 11.772], [11.603, 7.81, 0.227], [12.146, 2.573, 2.098], [8.401, 12.532, 9.494], [12.514, 11.444, 1.159], [2.588, 10.367, 5.523], [7.257, 7.09, 12.028], [4.703, 2.171, 5.209], [9.28, 13.58, 7.392], [4.523, 8.185, 3.119], [1.508, 5.455, 12.359], [10.748, 8.598, 4.372], [6.33, 6.696, 9.758], [7.139, 1.6, 5.282], [5.644, 13.343, 1.36], [6.201, 5.148, 13.147], [3.866, 6.82, 10.121], [3.129, 5.467, 8.148]], "Se": [[11.025, 1.172, 0.49], [10.663, 2.865, 9.472], [8.036, 8.094, 6.815], [6.489, 4.29, 9.765], [6.638, 13.752, 12.983], [12.372, 6.814, 4.144], [0.875, 4.941, 0.991], [2.484, 3.393, 11.469], [13.608, 0.828, 10.971], [1.863, 13.403, 7.669], [4.82, 9.581, 5.07], [12.992, 4.565, 11.719], [11.749, 6.156, 8.037], [11.533, 3.536, 5.766], [4.241, 13.663, 4.529], [3.703, 0.087, 10.853], [1.717, 7.348, 7.615], [0.42, 3.26, 8.298], [9.372, 10.316, 9.418], [4.781, 2.072, 7.64], [5.014, 11.874, 7.861], [8.582, 11.731, 6.032], [3.755, 12.175, 0.363], [7.928, 3.636, 6.285], [11.519, 9.399, 6.556], [10.679, 9.959, 0.958], [1.305, 2.167, 4.564], [2.209, 8.565, 2.612], [5.014, 5.735, 6.576]], "Si": [[3.262, 12.428, 9.199], [0.403, 3.016, 10.595], [3.451, 12.456, 6.284], [11.659, 0.809, 9.759], [6.054, 3.969, 7.551], [12.054, 3.892, 7.965], [9.398, 9.904, 7.18], [4.925, 12.46, 12.202], [11.173, 5.817, 5.843]], "Te": [[4.121, 6.639, 13.599], [7.846, 7.912, 1.793], [12.661, 0.405, 3.557], [11.886, 13.358, 7.6], [4.035, 2.941, 1.875], [13.276, 10.806, 3.629], [2.321, 10.282, 10.369], [13.312, 10.366, 9.623], [7.04, 11.354, 2.399], [1.299, 4.706, 4.498], [8.948, 4.342, 2.262], [9.993, 13.511, 11.287], [5.484, 10.328, 11.101], [0.223, 8.43, 13.232], [9.547, 6.053, 11.28], [8.134, 1.803, 2.821]]}}, "run_times": ["a learned potential's quench at 0.5 K/ps in LAMMPS, 4 melts to a run, 4 runs (399 to 400 atoms): 5,263 to 6,091 s each on 4 vCPUs (AMD EPYC).", "a learned potential's quench of 6 small cells in LAMMPS (82 atoms): 236 s on 4 vCPUs (AMD EPYC).", "r²SCAN-D3 relaxation, 6 runs (82 to 83 atoms): 113 to 264 s each on 16 vCPUs (AMD EPYC, Intel Xeon).", "r²SCAN-D3 single point, 6 runs (82 to 83 atoms): 13 to 36 s each on 16 vCPUs (AMD EPYC, Intel Xeon).", "HSE06 single point, 6 runs (82 to 83 atoms): 33 to 57 s each on 16 vCPUs (AMD EPYC, Intel Xeon)."]}